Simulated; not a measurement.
{"formula": "InPTe4", "space_group": "P-42c", "property": "phonon spectrum", "method": {"name": "harmonic phonons by finite displacements in r²SCAN+rVV10", "program": "Our DFT code for the forces and phonopy 4.13 for the interpolation, with our own scripts for the force constants and sums", "known_error": "In our tests of r²SCAN, 11 of 136 crystals with a measured structure had an imaginary mode, and in 7 crystals whose lowest mode was at 20i to 73i cm⁻¹, VASP's lay within 9 cm⁻¹ of it."}, "notes": ["The force constants are from frozen waves at 6 distinct wavevectors, on a superlattice that is at least 13 Å across.", "The LO–TO splitting is from Born charges and ε∞ found by perturbation theory in our DFT code with r²SCAN.", "The optical frequencies at Γ are without the shift of the longitudinal modes.", "The zone's boundary is listed only where a wave doubles the cell.", "The dispersion's lines are in the reciprocal axes of the conventional cell, and run from Γ up to the wave that doubles the primitive cell. A point with * is interpolated, which is least sure for the lowest branches, and can make a real mode imaginary. At ζ = 0 the longitudinal modes have their shift for that direction.", "A negative frequency is an imaginary one.", "The values leave out spin–orbit coupling.", "The remaining notes are on the crystal's structure and ground state.", "Without spin–orbit coupling, a narrow gap in r²SCAN+rVV10 of a compound of Sb, Te, Hg or Tl can be too wide as well as too narrow."], "caution": "Some of these results are doubtful; see the notes after them.", "structure": {"cell": {"a": 6.97, "c": 9.162}, "sites": [["In", "2a", 0, 0, 0.25], ["P", "2b", 0.5, 0, 0.25], ["Te", "8n", 0.1906, 0.2786, 0.5885]], "relaxed_in": "r²SCAN+rVV10", "starting_structure": "a guess, made by putting other elements into a structure that a learned potential had relaxed, and scaling its cell"}, "values": {"has_imaginary_modes": true, "most_imaginary_frequency_cm-1": -19, "most_imaginary_at": "M", "highest_frequency_cm-1": 351, "optical_frequencies_at_gamma_cm-1": [-14, 21, 21, 35, 35, 41, 41, 53, 53, 59, 65, 70, 70, 72, 78, 108, 108, 118, 121, 151, 151, 154, 154, 162, 168, 198, 198, 317, 320, 320, 327, 344, 344], "highest_longitudinal_frequency_at_gamma_cm-1": 349, "frequencies_at_zone_boundary_cm-1": {"M": [-19, -8, 28, 28, 38, 39, 40, 41, 41, 44, 54, 54, 67, 73, 74, 74, 76, 76, 78, 80, 128, 128, 145, 147, 157, 157, 162, 170, 208, 208, 316, 325, 328, 328, 338, 351], "X": [-2, 3, 16, 23, 27, 30, 31, 37, 43, 46, 53, 54, 61, 70, 73, 74, 76, 76, 81, 108, 120, 128, 147, 151, 156, 156, 162, 169, 198, 209, 316, 321, 326, 327, 343, 350], "R": [9, 15, 21, 22, 26, 31, 34, 36, 41, 42, 52, 57, 63, 68, 72, 73, 75, 76, 78, 109, 120, 128, 146, 151, 154, 156, 166, 168, 198, 209, 320, 320, 321, 326, 343, 347], "A": [13, 13, 16, 16, 22, 22, 42, 42, 53, 53, 59, 59, 70, 70, 73, 73, 76, 76, 77, 77, 128, 128, 146, 146, 156, 156, 166, 166, 208, 208, 319, 319, 326, 326, 347, 347], "Z": [16, 16, 23, 23, 31, 31, 34, 34, 37, 37, 41, 41, 67, 67, 69, 69, 78, 78, 108, 108, 120, 120, 151, 151, 154, 154, 169, 169, 198, 198, 320, 320, 324, 324, 343, 343]}, "dispersion_cm-1": {"(ζ, 0, 0)": {"ζ = 0": [-14, 0, 0, 0, 21, 21, 35, 38, 41, 41, 53, 53, 59, 65, 70, 71, 72, 78, 108, 108, 118, 121, 151, 151, 154, 155, 162, 168, 198, 204, 317, 320, 320, 327, 344, 349], "ζ = 1/4*": [-12, 6, 15, 18, 25, 27, 31, 42, 43, 46, 48, 53, 59, 63, 71, 73, 74, 77, 98, 108, 119, 125, 149, 151, 155, 156, 162, 169, 198, 207, 316, 321, 322, 328, 343, 349], "ζ = 1/2": [-2, 3, 16, 23, 27, 30, 31, 37, 43, 46, 53, 54, 61, 70, 73, 74, 76, 76, 81, 108, 120, 128, 147, 151, 156, 156, 162, 169, 198, 209, 316, 321, 326, 327, 343, 350]}, "(ζ, ζ, 0)": {"ζ = 0": [-14, 0, 0, 0, 21, 21, 35, 38, 41, 41, 53, 53, 59, 65, 70, 71, 72, 78, 108, 108, 118, 121, 151, 151, 154, 155, 162, 168, 198, 204, 317, 320, 320, 327, 344, 349], "ζ = 1/4*": [-10, 8, 21, 23, 26, 30, 41, 41, 43, 47, 48, 50, 58, 60, 72, 73, 76, 76, 97, 98, 124, 125, 148, 148, 156, 156, 162, 169, 203, 205, 316, 322, 323, 328, 344, 348], "ζ = 1/2": [-19, -8, 28, 28, 38, 39, 40, 41, 41, 44, 54, 54, 67, 73, 74, 74, 76, 76, 78, 80, 128, 128, 145, 147, 157, 157, 162, 170, 208, 208, 316, 325, 328, 328, 338, 351]}, "(0, 0, ζ)": {"ζ = 0": [-14, 0, 0, 0, 21, 21, 35, 35, 41, 41, 53, 55, 59, 65, 70, 70, 78, 79, 108, 108, 118, 121, 151, 151, 154, 154, 168, 169, 198, 198, 317, 320, 320, 329, 344, 344], "ζ = 1/4*": [11, 11, 12, 19, 22, 22, 34, 34, 41, 41, 47, 48, 64, 67, 70, 70, 78, 79, 108, 108, 119, 121, 151, 151, 154, 154, 169, 169, 198, 198, 319, 320, 320, 327, 343, 343], "ζ = 1/2": [16, 16, 23, 23, 31, 31, 34, 34, 37, 37, 41, 41, 67, 67, 69, 69, 78, 78, 108, 108, 120, 120, 151, 151, 154, 154, 169, 169, 198, 198, 320, 320, 324, 324, 343, 343]}}, "density_of_states": {"bin_width_cm-1": 20, "percent_of_modes": [7, 13, 13, 17, 3, 3, 5, 11, 6, 1, 4, 0, 0, 0, 0, 3, 8, 5], "percent_imaginary": 1.4}, "mean_frequency_cm-1": null, "zero_point_energy_meV_per_atom": null, "vibrational_entropy_J_per_K_mol_atoms": null, "isochoric_heat_capacity_J_per_K_mol_atoms": null}, "ground_state": {"method": "r²SCAN+rVV10", "program": "our DFT code", "energy_above_hull_meV_per_atom": 132, "magnetic_order": "none"}, "notes_on_the_results": {"notes": ["There are imaginary modes at 3 of the 6 wavevectors that were calculated. The lowest calculated mode is 19i cm⁻¹ at M. It has 91% of its kinetic energy on Te, and moves the atoms mostly perpendicular to c. P moves furthest. So the crystal would probably distort at 0 K, unless zero-point motion prevents it. Heat can make such a structure stable, which harmonic phonons can't show.", "The sums over the modes don't count as values, since they need every mode to be real. With every imaginary mode, which is 1.4% of all, taken as a real one of the same size, the sums over the zone give a mean frequency of 127 cm⁻¹, a zero-point energy of 23.6 meV per atom, and at 298 K an entropy of 47.8 and a heat capacity of 23.7 J/(K·mol of atoms). The lowest gap in the spectrum runs from 109 to 118 cm⁻¹.", "The remaining notes are on the crystal's structure and ground state.", "Another structure of this formula, one built by analogy with a form of InPS₄, in space group I-4, lies 15 meV per atom below the crystal."]}, "run_times": {"this_property": ["Our DFT code, r²SCAN+rVV10 single point, 48 runs: from 18 s (12 atoms, 6×6×6 k-mesh) to 2.4 min (24 atoms, 108 k-points) on 16 vCPUs (AMD EPYC), summing to 58 min.", "Our DFT code, r²SCAN DFPT permittivity and Born charges with their ground state (12 atoms, 96 k-points, further k-points of its own for the field's response): 52 s on 16 vCPUs (AMD EPYC).", "phonopy, phonon spectrum and thermal properties from given force constants (12 atoms): 3 s on 4 vCPUs (AMD EPYC).", "phonopy, phonon density of states from given force constants (12 atoms): 2 s on 4 vCPUs (AMD EPYC).", "phonopy, phonon dispersion from given force constants (12 atoms): 2 s on 4 vCPUs (AMD EPYC).", "Together these used 16 vCPU-hours."]}}